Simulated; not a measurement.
{"material": "P6₃/mcm Zr₅Si₃(10-10) on P-4m2 InGaP₂(112) [zincblende (110)]", "family": "metals on semiconductors and insulators", "design": {"substrate": "InGaP2", "film": "Zr5Si3", "fit": 1}, "method": "One abrupt interface between two stoichiometric slabs in vacuum, at 0 K, with the film strained to the substrate. Indices are on the axes of each space group's standard setting. Each crystal was relaxed beforehand in r²SCAN+rVV10 in VASP. The learned potential PET-MAD ranked its faces and endings, and with D3 chose the arrangement, and but for magnetic metals and some other magnets set the film's thinning and inner displacements and each slab's far face, which DFT holds as they are. r²SCAN+rVV10 in our DFT code (PAW, 480 eV, dipole correction) relaxed up to 6 Å on each side of the interface, and the same atoms of each slab alone, for up to three pairs of endings. The values are those of the pair with the highest work of separation less the cost of its two cuts, which is the potential's less what the bare slabs gain in DFT. Band edges are those of the unstrained bulk crystals in HSE06, plus any spin–orbit shift from r²SCAN in VASP, lined up by the atoms' potentials in each slab's middle, and followed to the interface along any field there.", "check_against_measurements": {"summary": "The barriers were compared with published measurements on 249 pairs, whatever face was measured and with a pair's two barriers related by its measured gap, and were 0.45 eV off for electrons and 0.53 for holes (root mean square), with the largest misses on wide gaps. Their differences between two substrates under one metal beat predicting none, though for electrons only narrowly without the gaps of over 5 eV, but those between two metals on one substrate didn't: they were 0.44 eV off against 0.38, though 70% of those measured at 0.2 eV or more had the right sign. The works were compared with those of 62 pairs, mostly from liquid drops on ceramics or glass and then raised by 28% (the median by which the solid metals' calculated surface energies exceed their liquids' measured surface tensions), and were 0.76 J/m² too high on average, most of all on nitrides, SiC and diamond, and their differences were worse than predicting none (1.04 against 0.54 J/m²). The dipole is unchecked. Where two metals' barriers were calculated to differ by 0.65 eV or more, the measured difference was typically a third of that, so a ranking of metals is the calculation's, and may not hold in real contacts. The 25 electron barriers that were calculated at 0.6 eV or less, with 1.5 eV or more for holes, were 0.5 eV too low on average. About a fifth of the library was added after this comparison: most of its magnets, ordered alloys and semimetals, every crystal of over 24 atoms, and those with Pr, Nd or a noble gas. Eleven electron barriers with those metals, seven of them Cr's, were then 0.77 eV off, or 0.43 without Cr on BN, which was 2.2 eV too low. Three more were stopped unfinished.", "properties": {"electron barrier": {"bar": "missed, with an error in a change of substrate of 0.63 eV, against a bar of 0.40 and 1.31 for predicting no change", "least_change_taken_as_resolved": "0.65 eV"}, "hole barrier": {"bar": "missed, with an error in a change of substrate of 0.80 eV, against a bar of 0.40 and 1.71 for predicting no change", "least_change_taken_as_resolved": "0.8 eV"}}, "failed": {"a barrier's change between two metals on one substrate": "an error of 0.44 eV, against a bar of 0.40 and 0.38 for predicting no change", "work of separation": "an error in a change of 1.04 J/m², against a bar of 0.45 and 0.54 for predicting no change"}}, "known_limit": "Against measurements of liquid metals on crystals with a gap, this method's works of separation did worse than predicting no change. They are those of ideal, clean faces, and can be many times the measured ones, above all on diamond, SiC and nitrides.", "warnings": ["InGaP₂ is a small ordered cell, which stands for a crystal whose mixed atoms are usually disordered. Its gap and band edges may differ from a random one's by a few tenths of an eV.", "Nothing tests how far the two crystals would react in time, or whether this interface could be grown. Other faces, endings or oxygen contents can give very different values."], "substrate": {"formula": "InGaP2", "space_group": "P-4m2", "lattice_lengths_A": [3.985, 3.985, 5.709], "face": "(112)", "cells_in_the_ending": 1, "outer_planes_before_relaxing": "InGaP₂, InGaP₂ at 2.1 Å", "on_the_relaxed_bare_face": "each element's outermost atom lies at a depth of 0.0 Å for P, 0.7 Å for In and 0.8 Å for Ga", "hse06_gap_eV": 1.78, "r2scan_rvv10_gap_without_spin_orbit_coupling_eV": 1.39, "spin_orbit_coupling_included": true, "bare_ionisation_energy_eV": 5.57, "bare_electron_affinity_eV": 3.79}, "film": {"formula": "Zr5Si3", "space_group": "P6_3/mcm", "lattice_lengths_A": [7.985, 7.985, 5.552], "face": "(10-10)", "cells_in_the_ending": 1, "outer_planes_before_relaxing": "Zr₂, Zr₂ at 0.5 Å, Si₂ at 0.9 Å, Si₂ at 2.5 Å", "on_the_relaxed_bare_face": "each element's outermost atom lies at a depth of 0.0 Å for Zr and 0.5 Å for Si", "note": "The lattice lengths are the unstrained crystal's, and the bare levels the strained film's.", "bare_work_function_eV": 3.51}, "fit": "1 cell of Zr₅Si₃(10-10) on 1 of InGaP₂(112), with [0001] along [1-10], in 45.2 Å² and 76 atoms; the film is strained by +1.5% and +0.5% in the plane and −0.4% along its normal", "values": {"electron_barrier_eV": 0.77, "hole_barrier_eV": 1.01, "work_of_separation_J_per_m2": 2.69, "shortest_distance_across_A": 2.6, "interface_dipole_eV": -1.05}, "standard_errors": {}, "definitions": {"electron_barrier_eV": "The substrate's conduction edge less the Fermi level.", "hole_barrier_eV": "The Fermi level less the substrate's valence edge.", "work_of_separation_J_per_m2": "The energy to part the interface into two relaxed slabs, with the film still strained.", "shortest_distance_across_A": "The shortest distance between an atom of the substrate and one of the film.", "interface_dipole_eV": "How far joining raises the film's levels against the substrate's, from where a common vacuum level puts them."}, "search": ["the learned potential PET-MAD, with D3's dispersion, relaxed 30 placings of 3 pairs of endings, and has a work of separation of 2.63 J/m² for this one", "InGaP₂ ends, before relaxing and in one cell of its face, in InGaP₂, InGaP₂ at 2.1 Å", "Zr₅Si₃ ends, before relaxing and in one cell of its face, in Zr₂, Zr₂ at 0.5 Å, Si₂ at 0.9 Å, Si₂ at 2.5 Å", "InGaP₂'s indices are on its ordered cell's axes, and its (112) is the (110) face of its parent zincblende"], "other_endings": ["in the same DFT with Zr₅Si₃ ending in Zr₂Si₂, Zr₂ at 1.8 Å, Zr₂ at 2.3 Å, Si₂ at 2.7 Å, which ranks 0.74 J/m² behind: electron barrier 0.47 eV, hole barrier 1.31 eV, dipole −0.51 eV and work of separation 1.98 J/m², with a bare work function of 3.75 eV for Zr₅Si₃ and Si–P nearest across (its joined cell's furthest atom, of P, moved 1.61 Å; less sure, for a rearranged joined cell and the start of a reaction or of mixing)", "in the same DFT with Zr₅Si₃ ending in Si₂, Zr₂ at 0.4 Å, Zr₂ at 0.9 Å, Zr₂Si₂ at 2.7 Å, which ranks 0.80 J/m² behind: electron barrier 0.70 eV, hole barrier 1.08 eV, dipole −0.06 eV and work of separation 1.88 J/m², with a bare work function of 4.43 eV for Zr₅Si₃ and Si–P nearest across (its joined cell's furthest atom, of Zr, moved 0.54 Å)"], "bonding": "shortest distance across 2.60 Å (Zr–P, the film's atom first); contacts within 1.17 times their covalent radii and 0.7 Å of both atoms' shortest: Zr–P 11.1 per nm² at 2.60–2.81 Å, Zr–Ga 4.4 per nm² at 2.80–2.86 Å, Zr–In 6.6 per nm² at 2.94–3.20 Å", "structure": {"cell_A": [[5.635, 0.0, 0.0], [0.0, 8.022, 0.0], [0.0, 0.0, 48.0]], "symbols": "P In Ga P P In Ga P P In Ga P P In Ga P P In Ga P P In Ga P P In Ga P P In Ga P P In Ga P P In Ga P P In Ga P Zr Zr Si Si Zr Zr Zr Zr Si Si Si Si Zr Zr Zr Zr Zr Zr Si Si Zr Zr Zr Zr Si Si Si Si Zr Zr Zr Zr", "substrate_atoms": 44, "positions_from_the_learned_potential_A": [[4.18, 1.66, 6.89], [5.26, 3.82, 7.56], [5.23, 7.75, 7.62], [3.95, 5.89, 7.05], [1.4, 7.71, 9.11], [2.82, 1.78, 9.07], [2.81, 5.79, 9.14], [1.41, 3.87, 9.29], [4.22, 5.73, 11.09], [5.62, 7.84, 11.22], [5.62, 3.8, 11.21], [4.18, 1.89, 11.24], [1.41, 3.74, 13.11], [2.82, 5.83, 13.19], [2.82, 1.82, 13.19], [1.41, 7.92, 13.28], [4.23, 1.76, 15.11], [-0.0, 3.85, 15.2], [-0.0, 7.86, 15.2], [4.23, 5.95, 15.28], [1.41, 7.8, 17.12], [2.82, 1.87, 17.2], [2.82, 5.89, 17.2], [1.41, 3.97, 17.29], [4.23, 5.83, 19.12], [-0.0, 7.92, 19.21], [-0.0, 3.91, 19.21], [4.23, 1.99, 19.29], [1.41, 3.85, 21.13], [2.82, 5.94, 21.21], [2.82, 1.93, 21.21], [1.41, 0.01, 21.3], [4.21, 1.83, 23.12], [5.6, 3.93, 23.2], [5.63, 7.97, 23.17], [4.24, 6.05, 23.35], [1.35, 7.9, 25.11], [2.89, 1.94, 25.26], [2.78, 6.01, 25.25], [1.48, 4.07, 25.21], [3.38, 5.92, 27.55], [5.6, 7.59, 27.18], [0.88, 3.59, 27.39], [4.51, 2.23, 27.25], [3.18, 0.41, 41.11], [0.36, 4.82, 41.11], [3.18, 5.71, 41.11], [0.37, 7.55, 41.1], [3.18, 3.63, 39.46], [0.37, 1.61, 39.46], [4.59, 6.63, 38.84], [1.77, 6.63, 38.84], [0.37, 4.18, 38.52], [3.19, 1.05, 38.52], [3.19, 5.05, 36.98], [0.37, 0.18, 36.98], [4.59, 2.62, 36.6], [1.77, 2.62, 36.6], [0.37, 5.61, 36.05], [3.18, 7.64, 36.05], [3.18, 4.59, 34.3], [0.36, 0.65, 34.3], [3.18, 1.73, 34.3], [0.37, 3.5, 34.3], [3.17, 7.63, 32.6], [0.38, 5.63, 32.61], [4.59, 2.63, 32.01], [1.77, 2.63, 32.04], [0.38, 0.15, 31.65], [3.16, 5.06, 31.59], [3.16, 1.04, 30.17], [0.39, 4.23, 30.17], [4.6, 6.62, 29.74], [1.79, 6.66, 29.63], [0.34, 1.62, 29.3], [3.18, 3.64, 29.1]], "relaxed_positions_A": [[4.18, 1.66, 6.89], [5.26, 3.82, 7.56], [5.23, 7.75, 7.62], [3.95, 5.89, 7.05], [1.4, 7.71, 9.11], [2.82, 1.78, 9.07], [2.81, 5.79, 9.14], [1.41, 3.87, 9.29], [4.22, 5.73, 11.09], [5.62, 7.84, 11.22], [5.62, 3.8, 11.21], [4.18, 1.89, 11.24], [1.41, 3.74, 13.11], [2.82, 5.83, 13.19], [2.82, 1.82, 13.19], [1.41, 7.92, 13.28], [4.23, 1.76, 15.11], [0.0, 3.85, 15.2], [0.0, 7.86, 15.2], [4.23, 5.95, 15.28], [1.41, 7.8, 17.12], [2.82, 1.87, 17.2], [2.82, 5.89, 17.2], [1.41, 3.97, 17.29], [4.23, 5.83, 19.12], [0.0, 7.92, 19.21], [0.0, 3.91, 19.21], [4.23, 1.99, 19.29], [1.41, 3.85, 21.13], [2.82, 5.94, 21.21], [2.82, 1.93, 21.21], [1.41, 0.01, 21.3], [4.22, 1.82, 23.12], [5.59, 3.93, 23.2], [5.64, 7.96, 23.19], [4.23, 6.06, 23.35], [1.35, 7.89, 25.13], [2.91, 1.92, 25.27], [2.8, 6.02, 25.27], [1.51, 4.06, 25.17], [3.39, 5.86, 27.59], [5.58, 7.62, 27.21], [0.98, 3.48, 27.33], [4.53, 2.21, 27.25], [3.15, 0.45, 41.17], [0.33, 4.85, 41.17], [3.15, 5.74, 41.17], [0.34, 7.58, 41.16], [3.16, 3.66, 39.52], [0.34, 1.64, 39.52], [4.56, 6.66, 38.9], [1.75, 6.66, 38.9], [0.34, 4.21, 38.58], [3.16, 1.09, 38.58], [3.16, 5.08, 37.04], [0.34, 0.21, 37.04], [4.56, 2.65, 36.66], [1.75, 2.65, 36.66], [0.34, 5.64, 36.11], [3.15, 7.68, 36.11], [3.16, 4.62, 34.36], [0.34, 0.68, 34.36], [3.16, 1.76, 34.36], [0.34, 3.54, 34.36], [3.16, 7.66, 32.66], [0.34, 5.66, 32.67], [4.56, 2.66, 32.04], [1.75, 2.66, 32.07], [0.37, 0.19, 31.7], [3.14, 5.1, 31.65], [3.12, 1.06, 30.19], [0.4, 4.28, 30.23], [4.58, 6.64, 29.8], [1.78, 6.71, 29.66], [0.31, 1.67, 29.36], [3.14, 3.67, 29.2]], "largest_force_eV_per_A": 0.05}, "run_times": ["structure search with the learned potential PET-MAD and D3 (76 atoms): 186 s on 16 vCPUs (Intel Xeon).", "r²SCAN+rVV10 potentials and edges of a bulk crystal in our DFT code (4 atoms): 5 s on 16 vCPUs (AMD EPYC).", "HSE06 band edges of a bulk crystal in our DFT code (4 atoms): 8 s on 16 vCPUs (AMD EPYC).", "r²SCAN+rVV10 relaxation of a slab in our DFT code, 7 runs (32 to 76 atoms): 24 to 253 s each on 16 vCPUs (AMD EPYC, Intel Xeon).", "r²SCAN+rVV10 single point of a slab in our DFT code, 7 runs (32 to 76 atoms): 37 to 367 s each on 16 vCPUs (Intel Xeon)."]}